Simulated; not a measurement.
{"formula": "CuRhSiS4", "space_group": "Imma", "property": "elastic stiffness", "method": {"name": "r²SCAN, from the stresses under strains of about 1% with the atoms relaxed, at 0 K", "program": "dft", "known_error": "In our tests of r²SCAN on semiconductors and insulators without moments, the bulk modulus was typically 6% from the measured one (167 crystals), and the shear modulus 4%, mostly too high (57)."}, "notes": ["The constants are the independent ones, in Voigt's notation, with x along a and y in the plane of a and b.", "The first three moduli are a polycrystal's, as Hill's means of Reuss's and Voigt's bounds, and they give the sound speeds and the Debye temperature. The hydrostatic bulk modulus is a single crystal's, in the limit of zero pressure. The minimum conductivity is Cahill's estimate of what vibrations alone would carry in the same solid fully disordered, at high temperature, and isn't the crystal's.", "An elastically stable crystal can still have unstable vibrations.", "The remaining notes are on the crystal's structure and ground state.", "r²SCAN puts Cu's and Ag's filled d levels too high, so such a compound's gap is typically 0.6 to 1.1 eV too narrow, and can close."], "structure": {"cell": {"a": 6.84, "b": 6.992, "c": 9.653}, "sites": [["Cu", "4e", 0, 0.25, 0.6198], ["Rh", "4a", 0, 0, 0], ["Si", "4c", 0.25, 0.25, 0.25], ["S", "8h", 0, 0.0198, 0.2444], ["S", "8i", 0.2308, 0.25, 0.0146]], "relaxed_in": "r²SCAN", "starting_structure": "a guess, made by putting other elements into another crystal's structure, and relaxing or resizing it with learned potentials"}, "values": {"bulk_modulus_GPa": 115, "shear_modulus_GPa": 64.7, "young_modulus_GPa": 163, "poisson_ratio": 0.26, "elastically_stable": true, "elastic_constants_GPa": {"C11": 204, "C12": 60.5, "C13": 76.9, "C22": 199, "C23": 87.1, "C33": 184, "C44": 79.8, "C55": 80.2, "C66": 50.2}, "density_g_per_cm3": 4.64, "hydrostatic_bulk_modulus_GPa": 115, "bulk_modulus_bounds_GPa": [115, 115], "shear_modulus_bounds_GPa": [63.2, 66.2], "universal_anisotropy_index": 0.24, "bulk_over_shear_modulus": 1.78, "young_moduli_along_x_y_z_GPa": [168, 154, 132], "linear_compressibilities_along_x_y_z_per_TPa": [2.99, 2.88, 2.82], "longitudinal_sound_speed_km_per_s": 6.58, "transverse_sound_speed_km_per_s": 3.73, "mean_sound_speed_km_per_s": 4.15, "debye_temperature_K": 485, "minimum_lattice_thermal_conductivity_W_per_m_K": 1.2}, "ground_state": {"method": "r²SCAN", "program": "dft", "energy_above_hull_meV_per_atom": 0, "magnetic_order": "none"}, "run_times": {"this_property": ["r²SCAN relaxation in a fixed cell for the elastic constants, 7 runs (14 atoms, 72 k-points): from 6 s (1 step) to 14 s (4 steps) on 16 vCPUs, summing to 76 s."]}}